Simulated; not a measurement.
{"material": "I4/mmm TiH₂(112) on Fm-3m GeTe(100)", "family": "metals on semiconductors and insulators", "design": {"substrate": "GeTe Fm-3m", "film": "TiH2", "fit": 1}, "method": "One abrupt interface between two stoichiometric slabs in vacuum, at 0 K, with the film strained to the substrate. Indices are on the axes of each space group's standard setting. Each crystal was relaxed beforehand in r²SCAN+rVV10 in VASP. The learned potential PET-MAD ranked its faces and endings, and with D3 chose the arrangement, and but for magnetic metals and some other magnets set the film's thinning and inner displacements and each slab's far face, which DFT holds as they are. r²SCAN+rVV10 in our DFT code (PAW, 480 eV, dipole correction) relaxed up to 6 Å on each side of the interface, and the same atoms of each slab alone, for up to three pairs of endings. The values are those of the pair with the highest work of separation less the cost of its two cuts, which is the potential's less what the bare slabs gain in DFT. Band edges are those of the unstrained bulk crystals in HSE06, plus any spin–orbit shift from r²SCAN in VASP, lined up by the atoms' potentials in each slab's middle, and followed to the interface along any field there.", "check_against_measurements": {"summary": "The barriers were compared with published measurements on 249 pairs, whatever face was measured and with a pair's two barriers related by its measured gap, and were 0.45 eV off for electrons and 0.53 for holes (root mean square), with the largest misses on wide gaps. Their differences between two substrates under one metal beat predicting none, though for electrons only narrowly without the gaps of over 5 eV, but those between two metals on one substrate didn't: they were 0.44 eV off against 0.38, though 70% of those measured at 0.2 eV or more had the right sign. The works were compared with those of 62 pairs, mostly from liquid drops on ceramics or glass and then raised by 28% (the median by which the solid metals' calculated surface energies exceed their liquids' measured surface tensions), and were 0.76 J/m² too high on average, most of all on nitrides, SiC and diamond, and their differences were worse than predicting none (1.04 against 0.54 J/m²). The dipole is unchecked. Where two metals' barriers were calculated to differ by 0.65 eV or more, the measured difference was typically a third of that, so a ranking of metals is the calculation's, and may not hold in real contacts. The 25 electron barriers that were calculated at 0.6 eV or less, with 1.5 eV or more for holes, were 0.5 eV too low on average. About a fifth of the library was added after this comparison: most of its magnets, ordered alloys and semimetals, every crystal of over 24 atoms, and those with Pr, Nd or a noble gas. Eleven electron barriers with those metals, seven of them Cr's, were then 0.77 eV off, or 0.43 without Cr on BN, which was 2.2 eV too low. Three more were stopped unfinished.", "properties": {"electron barrier": {"bar": "missed, with an error in a change of substrate of 0.63 eV, against a bar of 0.40 and 1.31 for predicting no change", "least_change_taken_as_resolved": "0.65 eV"}, "hole barrier": {"bar": "missed, with an error in a change of substrate of 0.80 eV, against a bar of 0.40 and 1.71 for predicting no change", "least_change_taken_as_resolved": "0.8 eV"}}, "failed": {"a barrier's change between two metals on one substrate": "an error of 0.44 eV, against a bar of 0.40 and 0.38 for predicting no change", "work of separation": "an error in a change of 1.04 J/m², against a bar of 0.45 and 0.54 for predicting no change"}}, "known_limit": "Against measurements of liquid metals on crystals with a gap, this method's works of separation did worse than predicting no change. They are those of ideal, clean faces, and can be many times the measured ones, above all on diamond, SiC and nitrides. Our DFT code often warns that a k-mesh, which is shifted off Γ, lacks the crystal's symmetry. For 107 bulk crystals with that warning, the HSE06 gaps were within 0.1 eV of VASP's. Its effect on the slabs is untested.", "warnings": ["Spin–orbit coupling may close or invert GeTe's gap, which these edges don't allow for, so they may be out by a few tenths of an eV.", "Nothing tests how far the two crystals would react in time, or whether this interface could be grown. Other faces, endings or oxygen contents can give very different values."], "caution": "Some of these results are doubtful; see the notes after them.", "substrate": {"formula": "GeTe", "space_group": "Fm-3m", "lattice_lengths_A": [5.945, 5.945, 5.945], "face": "(100)", "cells_in_the_ending": 1, "outer_planes_before_relaxing": "GeTe, GeTe at 3.0 Å", "on_the_relaxed_bare_face": "each element's outermost atom lies at a depth of 0.0 Å for Te and 0.2 Å for Ge", "hse06_gap_eV": 0.28, "r2scan_rvv10_gap_without_spin_orbit_coupling_eV": 0.12, "spin_orbit_coupling_included": true, "bare_ionisation_energy_eV": 4.31, "bare_electron_affinity_eV": 4.03}, "film": {"formula": "TiH2", "space_group": "I4/mmm", "lattice_lengths_A": [3.194, 3.194, 4.168], "face": "(112)", "cells_in_the_ending": 1, "outer_planes_before_relaxing": "TiH₂, TiH₂ at 1.5 Å", "on_the_relaxed_bare_face": "each element's outermost atom lies at a depth of 0.0 Å for H and 0.3 Å for Ti", "note": "The lattice lengths are the unstrained crystal's, and the bare levels the strained film's.", "bare_work_function_eV": 3.19}, "fit": "4 cells of TiH₂(112) on 3 of GeTe(100), with [11-1] along [001], in 53.0 Å² and 132 atoms; the film is strained by −1.3% and −3.3% in the plane and +2.2% along its normal", "values": {"electron_barrier_eV": 0.16, "hole_barrier_eV": 0.12, "work_of_separation_J_per_m2": 1.32, "shortest_distance_across_A": 2.4, "interface_dipole_eV": -1.0}, "standard_errors": {"electron_barrier_eV": 0.2, "hole_barrier_eV": 0.2, "interface_dipole_eV": 0.2}, "definitions": {"electron_barrier_eV": "The substrate's conduction edge less the Fermi level.", "hole_barrier_eV": "The Fermi level less the substrate's valence edge.", "work_of_separation_J_per_m2": "The energy to part the interface into two relaxed slabs, with the film still strained.", "shortest_distance_across_A": "The shortest distance between an atom of the substrate and one of the film.", "interface_dipole_eV": "How far joining raises the film's levels against the substrate's, from where a common vacuum level puts them.", "standard_errors": "Rough allowances for tied endings, a field in a slab, charge in r²SCAN's bands or a semimetal's gap on the k-mesh. They aren't statistical, and leave out the method's own error."}, "search": ["the learned potential PET-MAD, with D3's dispersion, relaxed 32 placings, and has a work of separation of 1.35 J/m² for this one", "GeTe ends, before relaxing and in one cell of its face, in GeTe, GeTe at 3.0 Å", "TiH₂ ends, before relaxing and in one cell of its face, in TiH₂, TiH₂ at 1.5 Å"], "other_endings": [], "bonding": "shortest distance across 2.40 Å (H–Ge, the film's atom first); contacts within 1.17 times their covalent radii and 0.7 Å of both atoms' shortest: Ti–Ge 5.7 per nm² at 2.67–3.13 Å, Ti–Te 5.7 per nm² at 2.77–3.11 Å", "structure": {"cell_A": [[4.204, 4.204, 0.0], [-8.407, 4.204, 0.0], [0.0, 0.0, 46.08]], "symbols": "Ge Te Ge Te Ge Te Ge Te Ge Te Ge Te Ge Te Ge Te Ge Te Ge Te Ge Te Ge Te Ge Te Ge Te Ge Te Ge Te Ge Te Ge Te Ge Te Ge Te Ge Te Ge Te Ge Te Ge Te Ti H H Ti H H Ti H H Ti H H Ti H H Ti H H Ti H H Ti H H Ti H H Ti H H Ti H H Ti H H Ti H H Ti H H Ti H H Ti H H Ti H H Ti H H Ti H H Ti H H Ti H H Ti H H Ti H H Ti H H Ti H H Ti H H Ti H H Ti H H", "substrate_atoms": 48, "positions_from_the_learned_potential_A": [[-2.1, 6.47, 6.88], [-4.2, 4.08, 6.71], [-4.21, 4.3, 9.54], [-2.1, 6.2, 9.66], [-2.1, 6.31, 12.68], [-4.2, 4.2, 12.68], [-4.2, 4.2, 15.66], [-2.1, 6.31, 15.66], [-2.1, 6.31, 18.63], [-4.2, 4.2, 18.63], [-4.2, 4.2, 21.6], [-2.1, 6.31, 21.6], [-2.17, 6.27, 24.52], [-4.11, 4.21, 24.67], [-4.41, 4.08, 27.54], [-2.09, 6.36, 27.44], [2.1, 2.27, 6.88], [-4.2, 8.29, 6.71], [-0.0, 0.09, 9.54], [-6.3, 6.2, 9.66], [2.1, 2.1, 12.68], [0.0, 0.0, 12.68], [0.0, 0.0, 15.66], [2.1, 2.1, 15.66], [2.1, 2.1, 18.63], [0.0, 0.0, 18.63], [0.0, 0.0, 21.6], [2.1, 2.1, 21.6], [2.01, 2.07, 24.41], [-8.33, 4.21, 24.58], [-4.36, 8.2, 27.51], [-6.26, 6.28, 27.4], [-2.1, 2.27, 6.88], [0.0, 4.08, 6.71], [-0.0, 4.3, 9.54], [-2.1, 2.0, 9.66], [-2.1, 2.1, 12.68], [0.0, 4.2, 12.68], [0.0, 4.2, 15.66], [-2.1, 2.1, 15.66], [-2.1, 2.1, 18.63], [0.0, 4.2, 18.63], [0.0, 4.2, 21.6], [-2.1, 2.1, 21.6], [-2.19, 2.09, 24.54], [0.08, 4.23, 24.67], [-0.05, 3.94, 27.55], [-1.98, 2.06, 27.44], [-6.4, 6.14, 38.98], [-1.41, 3.26, 39.37], [0.17, 1.68, 39.37], [-0.6, 2.48, 37.76], [1.22, 2.76, 37.63], [-0.32, 4.3, 37.63], [-1.09, 5.15, 36.14], [-1.32, 3.28, 36.17], [0.19, 1.77, 36.17], [-0.48, 2.61, 34.61], [1.38, 2.84, 34.61], [-0.24, 4.47, 34.61], [-0.95, 5.29, 33.05], [-1.2, 3.43, 33.04], [0.34, 1.92, 33.04], [-0.42, 2.75, 31.46], [1.42, 2.99, 31.58], [-0.18, 4.59, 31.47], [-0.93, 5.35, 29.88], [-1.15, 3.5, 29.9], [0.4, 1.95, 29.94], [-3.25, 2.99, 38.98], [-6.67, 4.31, 39.37], [-5.08, 2.73, 39.37], [-5.86, 3.53, 37.76], [-4.04, 3.81, 37.63], [-5.58, 5.35, 37.63], [-6.34, 6.21, 36.14], [-6.57, 4.33, 36.17], [-5.06, 2.82, 36.17], [-5.74, 3.66, 34.61], [-3.87, 3.89, 34.61], [-5.5, 5.52, 34.61], [-6.2, 6.35, 33.08], [-6.42, 4.47, 33.04], [-4.91, 2.94, 33.04], [-5.6, 3.72, 31.46], [-3.75, 3.96, 31.48], [-5.35, 5.57, 31.57], [-6.15, 6.4, 30.16], [-6.4, 4.54, 29.95], [-4.85, 3.0, 29.9], [-4.3, 8.25, 38.98], [0.69, 5.36, 39.37], [2.27, 3.78, 39.37], [1.5, 4.58, 37.76], [-0.89, 0.66, 37.63], [-2.43, 2.2, 37.63], [-3.19, 3.05, 36.14], [0.79, 5.38, 36.17], [2.3, 3.87, 36.17], [1.62, 4.71, 34.61], [-0.72, 0.74, 34.61], [-2.35, 2.37, 34.61], [-3.05, 3.19, 33.05], [0.9, 5.53, 33.05], [2.44, 4.02, 33.04], [1.67, 4.84, 31.47], [-0.7, 0.91, 31.59], [-2.27, 2.48, 31.47], [-3.0, 3.21, 29.88], [0.92, 5.56, 29.91], [2.5, 4.06, 29.95], [-1.15, 5.09, 38.98], [-4.56, 6.41, 39.37], [-2.98, 4.83, 39.37], [-3.76, 5.64, 37.76], [-1.94, 5.92, 37.63], [-3.48, 7.46, 37.63], [-4.24, 8.31, 36.14], [-4.47, 6.43, 36.17], [-2.96, 4.92, 36.17], [-3.63, 5.76, 34.61], [-1.77, 6.0, 34.61], [-3.4, 7.62, 34.61], [-8.3, 4.25, 33.07], [-4.33, 6.57, 33.05], [-2.81, 5.04, 33.05], [-3.5, 5.81, 31.47], [-1.66, 6.07, 31.47], [-3.23, 7.65, 31.59], [-8.25, 4.3, 30.21], [-4.29, 6.65, 29.95], [-2.79, 5.06, 29.9]], "relaxed_positions_A": [[-2.1, 6.47, 6.88], [-4.2, 4.08, 6.71], [-4.21, 4.3, 9.54], [-2.1, 6.2, 9.66], [-2.1, 6.31, 12.68], [-4.2, 4.2, 12.68], [-4.2, 4.2, 15.66], [-2.1, 6.31, 15.66], [-2.1, 6.31, 18.63], [-4.2, 4.2, 18.63], [-4.2, 4.2, 21.6], [-2.1, 6.31, 21.6], [-2.29, 6.29, 24.56], [-4.21, 4.19, 24.69], [-4.52, 4.11, 27.53], [-2.21, 6.35, 27.5], [2.1, 2.27, 6.88], [-4.2, 8.29, 6.71], [-0.0, 0.09, 9.54], [-6.3, 6.2, 9.66], [2.1, 2.1, 12.68], [0.0, 0.0, 12.68], [0.0, 0.0, 15.66], [2.1, 2.1, 15.66], [2.1, 2.1, 18.63], [0.0, 0.0, 18.63], [0.0, 0.0, 21.6], [2.1, 2.1, 21.6], [1.85, 2.08, 24.43], [-8.42, 4.19, 24.49], [-4.63, 8.11, 27.75], [-6.46, 6.19, 27.47], [-2.1, 2.27, 6.88], [0.0, 4.08, 6.71], [-0.0, 4.3, 9.54], [-2.1, 2.0, 9.66], [-2.1, 2.1, 12.68], [0.0, 4.2, 12.68], [0.0, 4.2, 15.66], [-2.1, 2.1, 15.66], [-2.1, 2.1, 18.63], [0.0, 4.2, 18.63], [0.0, 4.2, 21.6], [-2.1, 2.1, 21.6], [-2.32, 2.04, 24.55], [-0.02, 4.19, 24.53], [-0.62, 4.02, 27.81], [-2.26, 1.95, 27.52], [-6.35, 6.17, 39.24], [-1.36, 3.29, 39.63], [0.22, 1.71, 39.63], [-0.55, 2.51, 38.02], [1.27, 2.79, 37.89], [-0.27, 4.33, 37.89], [-1.03, 5.18, 36.4], [-1.26, 3.31, 36.43], [0.25, 1.8, 36.43], [-0.43, 2.64, 34.86], [1.44, 2.87, 34.87], [-0.19, 4.5, 34.86], [-0.92, 5.31, 33.29], [-1.16, 3.44, 33.28], [0.36, 1.91, 33.29], [-0.39, 2.71, 31.67], [1.47, 2.95, 31.72], [-0.15, 4.56, 31.71], [-0.92, 5.3, 30.13], [-1.07, 3.44, 30.1], [0.4, 1.92, 30.14], [-3.2, 3.02, 39.24], [-6.61, 4.34, 39.63], [-5.03, 2.76, 39.63], [-5.81, 3.56, 38.02], [-3.99, 3.84, 37.89], [-5.52, 5.38, 37.89], [-6.29, 6.23, 36.4], [-6.52, 4.36, 36.43], [-5.01, 2.85, 36.43], [-5.68, 3.69, 34.86], [-3.82, 3.92, 34.87], [-5.45, 5.55, 34.86], [-6.17, 6.34, 33.29], [-6.39, 4.47, 33.27], [-4.89, 2.97, 33.26], [-5.59, 3.73, 31.63], [-3.74, 3.95, 31.65], [-5.37, 5.58, 31.71], [-6.13, 6.41, 30.21], [-6.4, 4.52, 30.11], [-4.81, 2.96, 30.06], [-4.25, 8.27, 39.24], [0.74, 5.39, 39.63], [2.33, 3.81, 39.63], [1.55, 4.61, 38.02], [-0.83, 0.69, 37.89], [-2.37, 2.23, 37.89], [-3.14, 3.08, 36.4], [0.84, 5.41, 36.43], [2.35, 3.9, 36.43], [1.67, 4.74, 34.86], [-0.67, 0.77, 34.87], [-2.29, 2.4, 34.86], [-3.02, 3.2, 33.28], [0.95, 5.53, 33.28], [2.46, 4.01, 33.29], [1.7, 4.81, 31.66], [-0.65, 0.86, 31.79], [-2.25, 2.46, 31.67], [-2.91, 3.19, 30.05], [0.96, 5.53, 30.11], [2.5, 4.07, 30.12], [-1.1, 5.12, 39.24], [-4.51, 6.44, 39.63], [-2.93, 4.86, 39.63], [-3.7, 5.66, 38.02], [-1.88, 5.95, 37.89], [-3.42, 7.48, 37.89], [-4.19, 8.34, 36.4], [-4.42, 6.46, 36.43], [-2.9, 4.95, 36.43], [-3.58, 5.79, 34.86], [-1.72, 6.02, 34.87], [-3.34, 7.65, 34.86], [-8.26, 4.25, 33.32], [-4.3, 6.57, 33.28], [-2.79, 5.06, 33.27], [-3.51, 5.81, 31.64], [-1.67, 6.08, 31.68], [-3.24, 7.66, 31.78], [-8.27, 4.26, 30.36], [-4.26, 6.62, 30.1], [-2.77, 5.06, 30.08]], "largest_force_eV_per_A": 0.043}, "notes_on_the_results": {"warnings": ["The Fermi level has reached r²SCAN's own valence band, whose carriers hold it back, so the barriers are less sure. The edges are read just behind the relaxed atoms."]}, "run_times": ["structure search with the learned potential PET-MAD and D3 (132 atoms): 306 s on 16 vCPUs (AMD EPYC).", "r²SCAN+rVV10 potentials and edges of a bulk crystal in our DFT code (2 atoms): 3 s on 16 vCPUs (AMD EPYC).", "HSE06 band edges of a bulk crystal in our DFT code (2 atoms): 5 s on 16 vCPUs (AMD EPYC).", "r²SCAN+rVV10 relaxation of a slab in our DFT code, 3 runs (48 to 132 atoms): 44 to 422 s each on 16 vCPUs (AMD EPYC).", "r²SCAN+rVV10 single point of a slab in our DFT code, 3 runs (48 to 132 atoms): 28 to 177 s each on 16 vCPUs (AMD EPYC)."]}